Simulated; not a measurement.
{"property": "nucleation of a metal on a surface: a small cluster, flat against heaped", "metal": "Mg", "atoms": 5, "substrate": "α-cristobalite SiO₂(101) with 4.9 single silanols per nm²", "series": ["Mg clusters on α-cristobalite SiO₂(101) with 4.9 single silanols per nm², by the number of atoms", "Clusters of 5 atoms on α-cristobalite SiO₂(101) with 4.9 single silanols per nm², by the metal", "Clusters of 5 Mg atoms, by the substrate"], "slab": "The slab was cut from the bulk crystal, with two sheets of tetrahedra. Its lowest layers are held at the bulk's places, and their cut bonds are capped with H. Its top was annealed with the learned potential PET-MAD-S 1.6, and r²SCAN+rVV10 then chose among several forms. Its cell has 112 atoms.", "method": "Plane-wave PAW DFT, with a dipole correction, a 2×2 k-mesh and 0.03 eV of Gaussian smearing, from which the energies are extrapolated to none. r²SCAN+rVV10 (cutoff 570 eV) chose the structures. PBEsol (510 eV) and rev-vdW-DF2 (510 eV) relaxed those again wherever they give a value, with no wider search. All are on r²SCAN+rVV10's lattice. In the DFT code each final energy had a search for lower electronic states with collinear spins, which doesn't try every magnetic order. There is no spin–orbit, zero-point or thermal term, and no vibrations were calculated. The free atom is in each method's lowest state, which needn't be the real atom's.", "search": "The learned potentials PET-MAD-S v1.6.0 and PET-OMat-S v1.0.0 (with D3) and a third one relaxed 470 random, grown and altered starts, and any that split or came within 4.3 Å of its periodic image was dropped. r²SCAN+rVV10 at 450 eV on a 1×1 k-mesh shifted off Γ began to relax 20 of their low structures, and went on with 8, of which 4 had the full settings. A potential also chose some of the relaxations' steps, but every structure here ends on DFT's own forces (at most 0.06 eV/Å, or 0.08 in the other relaxed methods).", "definitions": "A cluster is heaped if an atom sits on top of others, or stands over 1.2 Å above one and clearly further from the slab, so an upright one counts. Any other is called flat, and can be tilted, puckered or even three-dimensional. Either may be a saddle. One under which a bond of the slab has parted counts apart, as reacted. Reactions, alloying and defects weren't searched for. But for their difference, the energies are of the lower of flat and heaped, and a positive binding is a gain.", "known_errors": "This method missed our own marks against measurements. In r²SCAN+rVV10, dimers' binding on metals had a median error of 47% (0.09 eV; always guessing the measured median gives 34%), too strong in 6 of 14, with the right sign in 10 of 11 changes over 0.1 eV. Lone atoms' binding, nearly all on metals, had a median error of 26% (0.53 eV; always guessing the measured median gives 15%), too strong in 21 of 26, with the right sign in 48 of 62 changes over 0.1 eV. Whether the flat cluster of six is the lower gave the observed wetting in 50 of 59 pairs, and wrongly said 'wets' in 9 and 'does not wet' in 0, while guessing that metals alone are wetted gets 50. No nitride, silica or passivated face was among these. A search of twice the effort from another seed, on 25 random pairs of this sort, ended over 0.1 eV lower for 8 of 129 structures and as much higher for 1 (by at most 1.2 eV, or 11% of that one's binding against free atoms). It found 6 forms that the first hadn't, and missed 3. With a denser mesh (and a metal one layer thicker) or a wider sheet, the binding per atom of 12 clusters of four against free atoms moved by at most 0.09 eV (2%). Heaped less flat moved by at most 0.11 eV (10% of its mean size), but for one case whose new search missed the lowest heap, by 2.0 eV.", "doubts": ["Some of these results are doubtful; see the notes after them."], "energies_eV": {"heaped less flat, for the whole cluster (positive if flat is lower)": {"r²SCAN+rVV10": -0.84, "PBEsol": -0.82, "rev-vdW-DF2": -0.57}, "binding per atom, against lone adatoms": {"r²SCAN+rVV10": 0.52, "PBEsol": 0.48, "rev-vdW-DF2": 0.31}, "binding of the last atom, against a lone adatom": {"r²SCAN+rVV10": 0.67, "PBEsol": 0.56, "rev-vdW-DF2": 0.41}, "energy per atom over the bulk metal": {"r²SCAN+rVV10": 1.1, "PBEsol": 1.05, "rev-vdW-DF2": 0.9}, "binding per atom, against free atoms": {"r²SCAN+rVV10": 0.72, "PBEsol": 0.66, "rev-vdW-DF2": 0.47}, "binding against two clusters, of 3 and 2 atoms": {"r²SCAN+rVV10": 1.64, "PBEsol": 1.63, "rev-vdW-DF2": 1.02}}, "agreement_on_the_sign": {"heaped less flat, for the whole cluster (positive if flat is lower)": "all 3 methods agree", "binding per atom, against lone adatoms": "all 3 methods agree"}, "structures_in_r²SCAN+rVV10": {"surface_cell_ang": [[12.86, 0.0], [-2.05, 12.69]], "flat": {"shape": "planar", "raised_atoms": 0, "distances_between_neighbours_ang": [3.02, 3.03, 3.04, 3.12, 3.22, 3.22, 3.3], "each_atom's_nearest_in_the_slab_ang": ["H 3.01", "H 2.92, H 3.03", "H 2.81", "O 2.14", "O 2.14"], "heights_over_the_clean_slab's_highest_atom_but_H_ang": [2.19, 1.79, 1.9, 1.67, 1.88], "largest_move_of_a_slab_atom_but_H_ang": 0.37, "bader_charge_e": 0.55, "atoms'_Hirshfeld_moments_muB": [0.0, 0.1, 0.1, -0.2, -0.1], "moment_of_the_cell_muB": 0.0, "highest_filled_and_lowest_empty_level_on_the_mesh_from_the_vacuum_eV": [-3.58, -2.74], "binding_within_the_cluster_lifted_off_and_frozen_eV": 1.38, "binding_of_that_frozen_cluster_to_the_slab_eV": 1.36, "distance_to_its_periodic_image_ang": 7.3, "atoms_from_its_middle_ang": ["Mg 1.07 0.51 0.31", "Mg 2.32 -2.23 -0.10", "Mg -2.21 0.70 0.01", "Mg -0.47 3.17 -0.22", "Mg -0.71 -2.15 0.00"], "nearest_slab_atoms_ang": ["O 0.36 3.48 -2.16", "O -1.67 -2.63 -1.86", "H 1.32 3.65 -2.02", "H -1.96 -3.56 -1.92", "H -4.76 0.69 -1.17", "H 3.47 0.08 -1.46", "H 1.76 -5.06 -1.04"]}, "heaped": {"shape": "three-dimensional", "raised_atoms": 2, "distances_between_neighbours_ang": [2.99, 3.0, 3.0, 3.01, 3.05, 3.06, 3.09, 3.15, 3.16], "each_atom's_nearest_in_the_slab_ang": ["O 2.13", "O 2.11", "H 2.67", "O 5.11", "H 3.19"], "heights_over_the_clean_slab's_highest_atom_but_H_ang": [1.9, 1.75, 2.04, 4.32, 3.46], "largest_move_of_a_slab_atom_but_H_ang": 0.35, "atoms'_Hirshfeld_moments_muB": [0.0, 0.0, -0.1, 0.0, 0.2], "moment_of_the_cell_muB": 0.0, "highest_filled_and_lowest_empty_level_on_the_mesh_from_the_vacuum_eV": [-3.89, -2.61], "binding_within_the_cluster_lifted_off_and_frozen_eV": 2.13, "binding_of_that_frozen_cluster_to_the_slab_eV": 1.45, "distance_to_its_periodic_image_ang": 10.0, "atoms_from_its_middle_ang": ["Mg 0.95 -1.23 -0.80", "Mg -1.26 0.78 -0.94", "Mg 1.69 1.83 -0.65", "Mg 0.26 0.39 1.63", "Mg -1.64 -1.77 0.76"], "nearest_slab_atoms_ang": ["O -2.54 1.22 -2.56", "O 1.37 -2.20 -2.64", "H -3.45 0.88 -2.45", "H 2.90 3.60 -2.25", "H 1.28 -3.17 -2.69", "H -2.36 -2.68 -2.21", "Si 1.49 -1.45 -4.12"]}}, "lone_adatom": {"binding_against_the_free_atom_eV": {"r²SCAN+rVV10": 0.19, "PBEsol": 0.19, "rev-vdW-DF2": 0.16}, "in_r²SCAN+rVV10": {"each_atom's_nearest_in_the_slab_ang": ["O 2.32"], "heights_over_the_clean_slab's_highest_atom_but_H_ang": [1.35], "largest_move_of_a_slab_atom_but_H_ang": 0.27, "bader_charge_e": 0.21, "atoms'_Hirshfeld_moments_muB": [0.0], "moment_of_the_cell_muB": 0.0, "highest_filled_and_lowest_empty_level_on_the_mesh_from_the_vacuum_eV": [-4.19, -1.7]}}, "free_atom's_unpaired_electrons": {"r²SCAN+rVV10": 0.0, "PBEsol": 0.0, "rev-vdW-DF2": 0.0, "HSE06+D3(BJ)": 0.0}, "bulk_metal_cohesive_energy_eV": {"r²SCAN+rVV10": 1.82, "PBEsol": 1.72, "rev-vdW-DF2": 1.37}, "clean_slab_in_r²SCAN+rVV10": {"band_edges_from_the_vacuum_on_a_2x2_mesh_through_Gamma_eV": [-8.31, -1.59]}, "other_runs": "Those of the lone adatom, the clean slab and the other references are in this pair's record of two atoms, and each smaller cluster's in its own.", "notes_on_the_results": {"doubts": ["Under the flat cluster of 4, a slab atom over 4.5 Å away moved by 1.5 Å, so its energy may include a change of the surface itself.", "Under the flat cluster, a slab atom over 4.5 Å away moved by 1.5 Å, so its energy may include a change of the surface itself.", "Under the heaped cluster, a slab atom over 4.5 Å away moved by 1.4 Å, so its energy may include a change of the surface itself.", "The program questioned the state or energy of the flat cluster of 4 in HSE06+D3(BJ) (dispersion_reference_change)."]}, "run_times": ["relaxations with a learned potential, and not DFT, 5 runs (117 atoms): 2 to 46 s each on one shared H100.", "search for a cluster's structures on the learned potential PET-MAD-S v1.6.0 (117 atoms): 1,282 s on 8 vCPUs (AMD EPYC).", "search for a cluster's structures on the learned potential PET-OMat-S v1.0.0 (117 atoms): 1,232 s on 8 vCPUs (AMD EPYC).", "r²SCAN+rVV10 points of a first look at a cluster, in the DFT code, 8 runs (117 atoms): 108 to 557 s each on 8 vCPUs (AMD EPYC, AMD EPYC 9755, Intel Xeon).", "r²SCAN+rVV10 points of a first look at a cluster (first steps chosen on PET-MAD-S v1.6.0, corrected to them), in the DFT code, 7 runs (117 atoms): 171 to 662 s each on 8 vCPUs (AMD EPYC, AMD EPYC 9755, Intel Xeon).", "r²SCAN+rVV10 points of a first look at a cluster (first steps chosen on PET-OMat-S v1.0.0, corrected to them), in the DFT code, 5 runs (117 atoms): 202 to 360 s each on 8 vCPUs (AMD EPYC, AMD EPYC 9755, Intel Xeon).", "r²SCAN+rVV10 points that relax a cluster, in the DFT code, 5 runs (117 atoms): 229 to 687 s each on 8 vCPUs (AMD EPYC, Intel Xeon).", "r²SCAN+rVV10 points that relax a cluster (first steps chosen on PET-MAD-S v1.6.0, corrected to them), in the DFT code, 2 runs (117 atoms): 468 to 797 s each on 8 vCPUs (AMD EPYC).", "r²SCAN+rVV10 points that relax a cluster (first steps chosen on PET-OMat-S v1.0.0, corrected to them), in the DFT code (117 atoms): 1,044 s on 8 vCPUs (Intel Xeon).", "r²SCAN+rVV10 points that relax a cluster, with the search for lower states, in the DFT code, 4 runs (117 atoms): 308 to 2,475 s each on 16 vCPUs (AMD EPYC, Intel Xeon).", "PBEsol points that relax a cluster, with the search for lower states, in the DFT code, 2 runs (117 atoms): 330 to 783 s each on 16 vCPUs (Intel Xeon).", "rev-vdW-DF2 points that relax a cluster, with the search for lower states, in the DFT code, 2 runs (117 atoms): 491 to 1,044 s each on 16 vCPUs (Intel Xeon).", "r²SCAN+rVV10 single points of a cluster lifted off its slab, with the search for lower states, in the DFT code, 2 runs (5 atoms): 182 to 340 s each on 8 vCPUs (AMD EPYC, AMD EPYC 9755)."]}